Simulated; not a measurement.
{"formula": "SrAl2(P2O7)2", "space_group": "P-1", "property": "orbital make-up of the electronic states", "method": {"name": "r²SCAN, with Löwdin's projections of the states", "program": "our DFT code", "known_error": "In our tests on 61 crystals, our DFT code and VASP agreed within 0.05 eV on a centre and 1 point on a share nine times in ten, but another choice of orbitals often changes a share by 10 to 60% of itself, and typically moves a centre by 0.1 eV, or by 0.3 for an early metal's d and 0.7 for a metal's p."}, "notes": ["Our DFT code projects the states on free atoms' orbitals, made orthogonal by Löwdin's method, and our own script averages over energy, so counts and shares are approximate.", "A shell's centre is the mean energy of the middle 80% of its filled states, over all its element's atoms, and its marks are the means around their 10% and 90% points. Its count includes its share of the bonds, so a formally empty shell has one too.", "What a shell has below the lowest energy that is counted, as in the 2s bands of N, O and F, is left out, so its count can be short.", "Energies are from the valence-band top, and states are counted down to −12 eV. A shell may have gaps between its marks, so its centre is a mean and needn't be a level. Weight in a distant band can pull a mark far out, and the centre too.", "The shares of the highest filled and the lowest empty state are means over any states that are degenerate with them. Those within 0.3 eV can differ, since a flatter band nearby can outweigh that state.", "The empty d shell of Sr is projected on for the shares, and not for the counts.", "The d shell of Sr is wide enough to take in part of the neighbours' states, so its weight in the filled states can be too high.", "The remaining notes are on the crystal's structure and ground state.", "The gap in r²SCAN is typically 20 to 30% too narrow, by our tests."], "caution": "Some of these results are doubtful; see the notes after them.", "values": {"filled_shells": {"Al 3p": {"electrons_per_atom": 0.8, "centre_eV": -5.46, "lower_mark_eV": -7.7, "upper_mark_eV": -2.6}, "P 3p": {"electrons_per_atom": 1.1, "centre_eV": -5.46, "lower_mark_eV": -8.6, "upper_mark_eV": -2.4}, "O 2p": {"electrons_per_atom": 5.1, "centre_eV": -2.97, "lower_mark_eV": -7.0, "upper_mark_eV": -0.6}}, "shares_within_0.3_eV_of_the_valence_band_top_percent": {"O 2p": 98, "the rest": 1}, "shares_within_0.3_eV_of_the_conduction_band_bottom_percent": {"Sr 4d": 29, "O 2p": 5, "Al 3p": 1, "P 3p": 1, "the rest": 63}, "shares_of_the_highest_filled_state_percent": {"O 2p": 98, "the rest": 1}, "shares_of_the_lowest_empty_state_percent": {"Sr 4d": 24, "O 2p": 4, "P 3p": 1, "the rest": 72}}, "structure": {"cell": {"a": 4.694, "b": 6.964, "c": 7.624, "alpha": 89.66, "beta": 87.01, "gamma": 74.29}, "sites": [["Sr", "1a", 0, 0, 0], ["Al", "1b", 0, 0, 0.5], ["Al", "1e", 0.5, 0.5, 0], ["P", "2i", 0.0257, 0.3796, 0.2474], ["P", "2i", 0.3875, 0.2333, 0.6946], ["O", "2i", 0.0937, 0.1845, 0.3436], ["O", "2i", 0.1407, 0.6434, 0.916], ["O", "2i", 0.1803, 0.0976, 0.6953], ["O", "2i", 0.1987, 0.451, 0.6364], ["O", "2i", 0.3023, 0.442, 0.2011], ["O", "2i", 0.358, 0.8205, 0.4378], ["O", "2i", 0.4762, 0.2502, 0.8851]], "relaxed_in": "r²SCAN", "starting_structure": "a guess, made by putting other elements into another crystal's structure, and relaxing or resizing it with learned potentials"}, "ground_state": {"method": "r²SCAN", "program": "our DFT code", "energy_above_hull_meV_per_atom": 0, "magnetic_order": "none"}, "notes_on_the_results": {"notes": ["The rest of the states lies in shells that aren't named, such as most elements' outer s, or in no orbital, as between the atoms. At the conduction-band bottom it is so large that the named shells are a poor description. Most metals' empty p shells aren't projected on, so their neighbours' counts and shares take in part of that weight."]}, "run_times": {"this_property": ["Our DFT code, r²SCAN single point with density of states, 2 runs (21 atoms, 96 k-points, 864-point k-mesh for the density of states): 47 to 57 s each on 16 vCPUs (AMD EPYC).", "Of these, the runs added for the analysis of the shells (methods run: r²SCAN) used 13 vCPU-minutes.", "Of these, the runs added for the analysis of the band edges (methods run: r²SCAN) used 15 vCPU-minutes.", "A calculation may also rest on runs that weren't added for it."]}}